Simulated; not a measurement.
{"property": "segregation of a dopant, solute or vacancy to a planar fault", "host": "GaN", "host_structure": "wurtzite", "fault": "inversion domain boundary of the type IDB* on (1 0 -1 0)", "guest": "Sn on a site of N, at a charge of −1", "series": ["Guests on sites of N at the inversion domain boundary of the type IDB* on (1 0 -1 0) in wurtzite GaN"], "definition": "A segregation energy is that of the cell with the guest at a site, less that with it at the reference, 7.4 Å from the fault's middle. A negative one means that the fault binds the guest. The two elements change places across the boundary, and one side is shifted by c/2, so that as built no like atoms bond. The cell has a uniform background of opposite charge, and no free carriers. The record is for this charge alone, which needn't be the stable one.", "method": "r²SCAN, with plane waves and PAW, in a fixed periodic cell of 288 sites, in which the faults lie 17 Å apart and the guest 9.6 Å from its images. The learned potential PET-MAD, which knows no charge, relaxed 24 starts, with the guest or its neighbours pushed off each site. r²SCAN relaxed every atom, from each ideal site and from a form off it, shaken and without symmetry. The plane waves faded out smoothly about a cutoff of 510 eV, with Gaussian smearing of 0.01 eV, and energies are taken to zero width. The k-mesh was 2×2×1, shifted off Γ. The DFT code's search for lower electronic states ran on each final structure, and included magnetic ones. HSE06 and PBEsol repeated the main sites as single points on r²SCAN's structures, at 480 and 480 eV. The structures were scaled by 1.000 for PBEsol, which brings the pure host to that functional's own volume. There is no spin–orbit coupling, and no vibration or temperature. Neighbours are listed out to 2.37 Å, or to 1.22 times the nearest one's distance if that is more.", "known_errors": "No segregation energy has been checked against a measurement. Wider or longer cells moved ten guests' energies by 0.003 eV (3%) on average, and at most by 0.019. A search with about three times the starts, and harder shakes, changed one of 32 cases drawn at random by over 0.01 eV: an interstitial H, by 0.08. None of those guests had a lone pair.", "segregation_energy_on_the_site_nearest_the_fault's_middle_eV": {"r2SCAN": 0.16, "HSE06": 0.217, "PBEsol": 0.128}, "agreement": "The methods agree on the sign. They span 0.089, or 53% of their mean size.", "lowest_site_near_the_fault": {"height_ang": -4.62, "segregation_energy_eV": {"r2SCAN": -0.016, "HSE06": -0.016, "PBEsol": -0.016}}, "sites": [{"height_ang": -0.97, "segregation_energy_eV": {"r2SCAN": 0.16, "HSE06": 0.217, "PBEsol": 0.128}, "r2SCAN": {"without_the_guest": {"neighbours_ang": "2 Ga at 1.925, 1 Ga at 1.948, 1 Ga at 1.982", "bader_charge_e": -1.68}, "neighbours_ang": "2 Ga at 2.319, 1 Ga at 2.327, 1 Ga at 2.440, 1 Ga at 2.766", "move_off_the_site_ang": 0.35, "bader_charge_e": -0.68, "gap_on_a_mesh_that_misses_the_band_edges_eV": 1.17}}, {"height_ang": -1.87, "segregation_energy_eV": {"r2SCAN": -0.005, "HSE06": 0.012, "PBEsol": 0.019}, "r2SCAN": {"without_the_guest": {"neighbours_ang": "2 Ga at 1.928, 1 Ga at 1.945, 1 Ga at 1.953", "bader_charge_e": -1.67}, "neighbours_ang": "2 Ga at 2.317, 1 Ga at 2.330, 1 Ga at 2.354", "move_off_the_site_ang": 0.13, "bader_charge_e": -0.55, "gap_on_a_mesh_that_misses_the_band_edges_eV": 1.3}}, {"height_ang": -3.7, "segregation_energy_eV": {"r2SCAN": 0.009}, "r2SCAN": {"without_the_guest": {"neighbours_ang": "2 Ga at 1.944, 1 Ga at 1.950, 1 Ga at 1.955", "bader_charge_e": -1.67}, "neighbours_ang": "2 Ga at 2.330, 2 Ga at 2.341", "move_off_the_site_ang": 0.08, "bader_charge_e": -0.59, "gap_on_a_mesh_that_misses_the_band_edges_eV": 1.13}}, {"height_ang": -4.62, "segregation_energy_eV": {"r2SCAN": -0.016, "HSE06": -0.016, "PBEsol": -0.016}, "r2SCAN": {"without_the_guest": {"neighbours_ang": "3 Ga at 1.945, 1 Ga at 1.955", "bader_charge_e": -1.67}, "neighbours_ang": "2 Ga at 2.329, 2 Ga at 2.337", "move_off_the_site_ang": 0.09, "bader_charge_e": -0.58, "gap_on_a_mesh_that_misses_the_band_edges_eV": 1.18}}, {"height_ang": -6.46, "segregation_energy_eV": {"r2SCAN": 0.006}, "r2SCAN": {"without_the_guest": {"neighbours_ang": "3 Ga at 1.946, 1 Ga at 1.953", "bader_charge_e": -1.67}, "neighbours_ang": "2 Ga at 2.329, 1 Ga at 2.334, 1 Ga at 2.339", "move_off_the_site_ang": 0.08, "bader_charge_e": -0.59, "gap_on_a_mesh_that_misses_the_band_edges_eV": 1.15}}, {"height_ang": -7.37, "role": "the reference", "stands_at_eV": 0.0, "r2SCAN": {"without_the_guest": {"neighbours_ang": "3 Ga at 1.945, 1 Ga at 1.954", "bader_charge_e": -1.67}, "neighbours_ang": "2 Ga at 2.329, 2 Ga at 2.336", "move_off_the_site_ang": 0.09, "bader_charge_e": -0.58, "gap_on_a_mesh_that_misses_the_band_edges_eV": 1.16}}], "clean_fault_r2SCAN": {"energy_mJ_per_m2": 323, "expansion_along_the_normal_ang": 0.044, "volume_for_each_site_ang3": 11.41}, "perfect_crystal_r2SCAN": {"space_group": "P6_3mc (186)", "unstrained_cell_to_which_the_indices_refer": {"a_ang": 3.184, "b_ang": 3.184, "c_ang": 5.184, "alpha": 90.0, "beta": 90.0, "gamma": 120.0}, "bulk_modulus_at_fixed_shape_and_sites_GPa": 197, "unstrained_gap_eV": 2.37}, "structures_r2SCAN": {"about": "The atoms are those nearest the guest, in Å from it, with z along the fault's normal.", "cell_ang": [[9.551, 0.0, 0.0], [0.0, 10.369, 0.0], [0.0, 0.0, 33.174]], "at_a_height_of_-0.97_ang": ["Sn 0.000 0.000 0.000", "Ga 1.901 -0.464 -1.246", "Ga -1.901 -0.464 -1.246", "Ga 0.000 0.562 2.258", "Ga 0.000 2.438 -0.093", "Ga 0.000 -2.761 -0.179", "N -1.701 -2.423 -1.166", "N 1.701 -2.423 -1.166", "N 0.000 2.531 1.946", "N 3.273 0.325 -0.144", "N -3.273 0.325 -0.144", "N -1.669 -0.203 2.899", "N 1.668 -0.203 2.899", "N 0.000 -2.828 1.830", "N -1.664 0.295 -3.025", "N 1.664 0.295 -3.025", "N -1.618 2.995 -1.058", "N 1.618 2.995 -1.058"], "at_the_reference": ["Sn 0.000 0.000 0.000", "Ga 1.851 -0.833 1.141", "Ga -1.851 -0.833 1.141", "Ga 0.000 -0.836 -2.179", "Ga 0.000 2.338 0.032", "Ga 0.000 -3.186 0.030", "N 3.270 -0.059 0.041", "N -3.271 -0.059 0.041", "N 0.000 2.692 -1.915", "N -1.667 2.695 1.011", "N 1.667 2.695 1.011", "N 1.657 -0.067 -2.899", "N -1.657 -0.067 -2.899", "N 0.000 -2.783 -1.924", "N 1.670 -0.063 2.944", "N -1.670 -0.063 2.944", "N 1.668 -2.782 1.018", "N -1.668 -2.781 1.018"]}, "run_times": ["r²SCAN relaxation of the perfect crystal, in the DFT code (4 atoms): 12 s on 8 vCPUs (AMD EPYC).", "a search of a boundary's structures on the learned potential PET-MAD (48 atoms): 48 s on 16 vCPUs (AMD EPYC).", "r²SCAN relaxation of a fault, with single points of it and of the perfect crystal, in the DFT code (48 atoms): 442 s on 16 vCPUs (AMD EPYC).", "a search of a guest's sites and forms on the learned potential PET-MAD (288 atoms): 375 s on 16 vCPUs (AMD EPYC).", "r²SCAN runs of the wide cell without a guest, in the DFT code, 2 runs (288 atoms): 20 to 311 s each on 16 vCPUs (AMD EPYC).", "r²SCAN relaxation and single point of a guest at one site, in the DFT code, 12 runs (288 atoms): 640 to 3,748 s each on 16 vCPUs (AMD EPYC, Intel Xeon).", "HSE06 single points on r²SCAN's structures, in the DFT code (288 atoms): 8,079 s on 32 vCPUs (AMD EPYC 9755).", "PBEsol search for the perfect crystal's volume, in the DFT code (4 atoms): 4 s on 8 vCPUs (AMD EPYC).", "PBEsol single points on r²SCAN's structures, in the DFT code, 4 runs (288 atoms): 358 to 855 s each on 16 vCPUs (AMD EPYC, Intel Xeon, Intel Xeon 6975P-C)."]}